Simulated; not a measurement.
{"formula": "GaTi2V2Se8", "space_group": "Imm2", "property": "a calculation that gave no result", "of": {"calculation": "a fit to the energies of spin orders", "settings": {"transition": "Néel"}}, "method": {"name": "a fit to the energies of spin orders, for the crystal as relaxed in r²SCAN", "program": "The DFT code for the ground state"}, "notes": ["The remaining notes are on the crystal's structure and ground state.", "r²SCAN can choose the wrong magnetic order, or give one to a crystal that really has none."], "caution": "The crystal's structure or ground state is in some doubt; see the notes after the results.", "structure": {"cell": {"a": 7.324, "b": 7.381, "c": 10.476}, "sites": [["Ga", "2a", 0, 0, 0], ["Ti", "4d", 0, 0.2256, 0.3869], ["V", "4c", 0.2158, 0, 0.6044], ["Se", "4c", 0.2477, 0, 0.3639], ["Se", "4c", 0.2613, 0, 0.8563], ["Se", "4d", 0, 0.2604, 0.6186], ["Se", "4d", 0, 0.2759, 0.127]], "relaxed_in": "r²SCAN", "starting_structure": "a guess, made by putting other elements into another crystal's structure, and relaxing or resizing it with learned potentials"}, "ground_state": {"method": "r²SCAN", "program": "dft", "energy_above_hull_meV_per_atom": 0, "magnetic_order": "antiferromagnetic"}, "notes_on_the_results": {"notes": ["The calculation in r²SCAN gave no ordering temperature. The couplings were to be fitted to the energies of collinear orders. 14 runs were made, in cells of up to 26 atoms, of which 8 are left out, for moments that changed their sizes or directions. The k-meshes have 32 to 72 points. That leaves too few to fix the couplings, so there are no values. Spins that turn over or change size with their order don't follow a Heisenberg model.", "The remaining notes are on the crystal's structure and ground state.", "Calculated moments can open a gap as narrow as this crystal's in one that is really a metal, as r²SCAN's do in TaSe₂, though a real gap may also be wider."]}, "run_times": {"this_calculation": ["r²SCAN single point, 11 runs (spin-polarised): from 17 s (26 atoms, 36 k-points) to 33 s (26 atoms, 32 k-points) on 16 vCPUs (AMD EPYC), summing to 3.9 min.", "r²SCAN single point, 3 runs (13 atoms, 72 k-points, spin-polarised): 32 to 58 s each on 4 vCPUs (AMD EPYC), summing to 2.1 min.", "Together these used 70 vCPU-minutes."]}}